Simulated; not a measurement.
{"reaction": "Cu(P(CH3)3)Cp + CH3 → Cu(P(CH2)(CH3)2)Cp + CH4", "what": "Abstraction in the gas: CH3 takes H from C.", "abbreviations": {"Cp": "cyclopentadienyl, C5H5"}, "about": "One reaction of two uncharged molecules in the gas. The first is a precursor for atomic layer or chemical vapour deposition, a fragment of one or the product of its earlier exchanges, and the other a co-reactant, etchant, by-product or radical that it may meet. Such reactions run where doses overlap, and are only analogues of those on a surface. The reaction was listed by rule, so the same pair may react faster in another way, and its molecules may never have been made. Each is taken as a monomer, though some, such as BH3 and many of Al's, dimerise. Formulas show which atoms are joined, and no multiple bonds.", "method": {"program": "PySCF 2.15.1, in Gaussian basis sets with density fitting. Elements beyond Kr have scalar-relativistic core potentials, and lighter ones no relativity.", "search": "The learned potential OrbMol-v2 searched each molecule's shapes, conformers and spins. It sought the path from random guesses with the bonds half made, and by drawing the free molecules together, and followed each saddle down on both sides. Isomers of one complex are taken to interconvert freely.", "structures": "The lowest few forms of each molecule and the lowest path's saddles were relaxed in ωB97X-D3(BJ), in def2-TZVP with def2-SVP on C and H. So were that path's intermediates, and the reactants' complex and the deepest one where the potential binds them by over 34 kJ/mol, in one whole spin. That functional also gave the harmonic vibrations (by finite differences), the dipoles, the Mayer bond orders and the Hirshfeld charges, whose free atoms are spherical, spin-restricted Hartree–Fock ones.", "energies": "Single points on those structures in def2-TZVPD, with no counterpoise correction. ωB97M-V is the main method, and each molecule has the spin that is lowest in it. Open shells are unrestricted, and so is a singlet saddle, pair's complex or molecule with a partly filled d shell, where ωB97X-D3(BJ) finds that lower. Those states were tested for stability only in that functional, from which the others start. The d⁰ molecules of Cr, Ru and Os were tested too, unless a doubt says otherwise, but are taken as open shells only where all four functionals prefer that by 8 kJ/mol or more, since exact exchange favours it. Other singlet molecules are restricted and untested. r²SCAN has no exact exchange, and usually puts barriers too low. Spin–orbit coupling is left out, but for the levels of free O, OH and halogen atoms, which are from separate first-order PBE0 runs in our DFT code.", "thermal_terms": "Ideal gases at 1 bar, of rigid rotors with unscaled harmonic vibrations, each in one conformer. The entropy of modes under about 100 cm⁻¹ is damped by Grimme's formula. All the methods share these terms.", "rates": "Transition-state theory from the free reactants over each saddle, with Eckart's tunnelling. That is in series with their meeting, as hard spheres 5 Å across, and with the products' parting, by detailed balance with such a meeting (or for a single product, with its falling apart at kT/h). They're forward rates, in the limit of high pressure, with any complex in a steady state. An error of 10 kJ/mol changes one eightfold at 300 °C. The shared entropies' error can be tenfold too, and isn't in the spread."}, "known_errors": ["Against measurements on small molecules, ωB97M-V missed three of our five marks. Its reaction enthalpies are off by 7 kJ/mol on average (8%) in 27 cases with no transition metal, which passed, and by 20 (24%) in 14 with one, which missed. Its 16 rates of abstraction are off threefold on average, which passed. Its 12 other rates are off twentyfold, and their changes between like cases by 106%, which missed. The worst are its only two of transition metals: Ti(NMe2)4 with NH3 is ten million times too slow, for no known reason, and Fe(CO)4 with H2, which changes spin, 20,000 times too fast. Its 20 activation energies are off by 7 kJ/mol (42%), which missed. In that order CCSD(T), which lacks that Ti case, is off by 6%, 16%, elevenfold, eightfold and 21%. Four more cases have no calculated rate. Nearly all the rates are of silanes and germanes, and none is of Mo, W, Ru, Rh or Ir, nor of an exchange between centres, a silylation, an addition to an oxo or a transfer of O.", "In 47 random cases with a rate, most of them small, a separate search from other random starts gave one over ten times higher in 1 (2%), by 300,000 times, and over ten times lower in 2.", "DFT refines only the potential's lowest saddle for a stage, unless that fails. "], "molecules": {"Cu(P(CH3)3)Cp": {"spin": "singlet", "reacting_bonds": ["C–H 1.10 Å, order 0.94"], "charges_e": ["Cu +0.28", "C -0.17"], "dipole_D": 5.79, "symmetry_number": 1}, "CH3": {"spin": "doublet", "dipole_D": 0.0, "symmetry_number": 6}, "Cu(P(CH2)(CH3)2)Cp": {"spin": "doublet", "charges_e": ["Cu +0.28"], "dipole_D": 5.28, "symmetry_number": 1}, "CH4": {"spin": "singlet", "reacting_bonds": ["C–H 1.10 Å, order 1.00"], "dipole_D": 0.0, "symmetry_number": 12}}, "reaction_enthalpy_at_298_K_kJ_mol": {"ωB97M-V": -17.1, "PW6B95-D3(BJ)": -25.8, "PBE0-D3(BJ)": -21.7, "r²SCAN-D4": -24.3, "range": "8.7 kJ/mol, 39% of their mean size", "signs": "agree"}, "of_which_zero_point_kJ_mol": 2.8, "ωB97M-V_reaction_free_energy_at_1_bar_kJ_mol": {"100 °C": -19.3, "200 °C": -19.8, "300 °C": -20.2, "400 °C": -20.5}, "paths": [{"whole_spin": "doublet", "tries": 224, "path": "The lowest found. A lower one may exist.", "stages": [{"saddle_between": "the reactants' complex and the products' complex, by descents on the potential, whose saddle is like this one", "imaginary_mode_cm-1": "1845i", "enthalpy_over_the_free_reactants_at_298_K_kJ_mol": {"ωB97M-V": 49.1, "PW6B95-D3(BJ)": 39.1, "PBE0-D3(BJ)": 34.1, "r²SCAN-D4": 35.3, "range": "15.0 kJ/mol, 38% of their mean size", "signs": "agree"}, "of_which_zero_point_kJ_mol": -2.8, "entropy_at_298_K_J_mol_K": -135.7, "parting": ["C–H 1.33 Å, order 0.50"], "forming": ["C–H 1.35 Å, order 0.54"], "charge_on_the_first_reactants_atoms_e": -0.01, "spin_on_them": 0.5, "structure_Å": "Cu 0.00 0.00 0.00; C 0.20 -3.31 0.73; H -0.08 -4.32 0.42; H -0.21 -3.11 1.73; H 1.29 -3.23 0.79; P -0.44 -2.05 -0.43; C -2.21 -2.47 -0.52; H -2.68 -2.27 0.45; H -2.36 -3.52 -0.79; H -2.69 -1.82 -1.27; C 0.16 -2.60 -2.04; H -0.18 -3.59 -2.37; H -0.36 -1.72 -2.89; H 1.24 -2.46 -2.17; C 1.53 1.59 0.23; H 2.61 1.41 0.25; C 0.67 1.61 1.36; H 0.97 1.44 2.40; C -0.65 1.92 0.91; H -1.53 2.04 1.54; C -0.59 2.10 -0.50; H -1.43 2.38 -1.14; C 0.75 1.90 -0.92; H 1.13 1.99 -1.94; C -0.89 -0.74 -3.67; H -0.18 -0.63 -4.50; H -0.91 0.12 -2.98; H -1.88 -1.10 -3.97"}], "lowest_complexes_found": [{"what": "the reactants' complex", "enthalpy_over_the_free_reactants_at_298_K_kJ_mol": {"ωB97M-V": -6.0, "PW6B95-D3(BJ)": -6.8, "PBE0-D3(BJ)": -7.6, "r²SCAN-D4": -5.5, "range": "2.1 kJ/mol, of values near zero", "signs": "agree"}, "entropy_at_298_K_J_mol_K": -109.9, "parting": ["C–H 1.10 Å, order 0.93"], "forming": ["C–H 2.88 Å, order 0.02"], "charge_on_the_first_reactants_atoms_e": -0.01, "spin_on_them": 0.04}]}], "rates": {"°C": [100, 200, 300, 400], "log10_rate_constant_cm3_per_molecule_and_s": {"ωB97M-V": [-19.3, -18.2, -17.4, -16.8], "PW6B95-D3(BJ)": [-18.0, -17.2, -16.5, -16.0], "PBE0-D3(BJ)": [-17.3, -16.6, -16.1, -15.6], "r²SCAN-D4": [-17.5, -16.7, -16.2, -15.7], "range": [2.0, 1.6, 1.3, 1.2]}, "ωB97M-V_log10_chance_per_collision": [-10.1, -9.1, -8.3, -7.7], "ωB97M-V_limited_at_300_°C_by": "a saddle", "ωB97M-V_tunnelling_factor_at_the_highest_saddle": [14.0, 4.5, 2.7, 2.0]}, "run_times": ["search over shapes, conformers and spins, with the learned potential OrbMol-v2, 4 runs (4 to 24 atoms): 9 to 91 s each on 4 vCPUs (AMD EPYC, Intel Xeon).", "ωB97X-D3(BJ) relaxations and vibrations, and single points in four functionals, in PySCF, 2 runs (23 to 24 atoms): 1,854 to 3,212 s each on 8 vCPUs (AMD EPYC).", "ωB97X-D3(BJ) relaxations and vibrations, and single points in four functionals, in PySCF, 2 runs (4 to 5 atoms): 15 to 17 s each on 4 vCPUs (AMD EPYC).", "search for a reaction's path, with the learned potential OrbMol-v2, 2 runs (28 atoms): 615 to 903 s each on 16 vCPUs (AMD EPYC).", "ωB97X-D3(BJ) saddle search and vibrations, and single points in four functionals, in PySCF (28 atoms): 5,448 s on 8 vCPUs (AMD EPYC).", "ωB97X-D3(BJ) relaxation of a complex, its vibrations, and single points in four functionals, in PySCF (28 atoms): 7,258 s on 8 vCPUs (Intel Xeon)."]}